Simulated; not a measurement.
{"property": "segregation of a dopant, solute or vacancy to a planar fault", "host": "InN", "host_structure": "wurtzite", "fault": "I2 stacking fault on (0 0 0 1)", "guest": "Tl on a site of In, neutral", "series": ["Guests on sites of In at the I2 stacking fault on (0 0 0 1) in wurtzite InN"], "definition": "A segregation energy is that of the cell with the guest at a site, less that with it at the reference, 11.1 Å from the fault's middle. A negative one means that the fault binds the guest. The record is for this charge alone, which needn't be the stable one.", "method": "r²SCAN, with plane waves and PAW, in a fixed periodic cell of 192 sites, in which the faults lie 23 Å apart and the guest 12.3 Å from its images. The learned potential PET-MAD, which knows no charge, relaxed 24 starts, with the guest or its neighbours pushed off each site. r²SCAN relaxed every atom, from each ideal site, shaken and without symmetry. The plane waves faded out smoothly about a cutoff of 510 eV, with Gaussian smearing of 0.01 eV, and energies are taken to zero width. The k-mesh was 2×2×1, shifted off Γ. The DFT code's search for lower electronic states ran on each final structure, and included magnetic ones. HSE06 and PBEsol repeated the main sites as single points on r²SCAN's structures, at 480 and 480 eV. The structures were scaled by 0.998 for PBEsol, which brings the pure host to that functional's own volume. There is no spin–orbit coupling, and no vibration or temperature. Neighbours are listed out to 2.64 Å, or to 1.22 times the nearest one's distance if that is more.", "known_errors": "No segregation energy has been checked against a measurement. Wider or longer cells moved ten guests' energies by 0.003 eV (3%) on average, and at most by 0.019. A search with about three times the starts, and harder shakes, changed one of 32 cases drawn at random by over 0.01 eV: an interstitial H, by 0.08. None of those guests had a lone pair.", "segregation_energy_on_the_site_nearest_the_fault's_middle_eV": {"r2SCAN": -0.043, "HSE06": -0.041, "PBEsol": -0.036}, "agreement": "The methods agree on the sign. They span 0.007, or 18% of their mean size.", "sites": [{"height_ang": 0.35, "segregation_energy_eV": {"r2SCAN": -0.043, "HSE06": -0.041, "PBEsol": -0.036}, "r2SCAN": {"without_the_guest": {"stacking": "cubic", "neighbours_ang": "3 N at 2.166, 1 N at 2.174", "bader_charge_e": 1.54}, "neighbours_ang": "3 N at 2.247, 1 N at 2.264", "move_off_the_site_ang": 0.01, "bader_charge_e": 1.11, "gap_on_a_mesh_that_misses_the_band_edges_eV": 1.11}}, {"height_ang": -2.53, "segregation_energy_eV": {"r2SCAN": -0.017, "HSE06": -0.017, "PBEsol": -0.014}, "r2SCAN": {"without_the_guest": {"stacking": "cubic", "neighbours_ang": "3 N at 2.164, 1 N at 2.174", "bader_charge_e": 1.55}, "neighbours_ang": "3 N at 2.245, 1 N at 2.258", "move_off_the_site_ang": 0.01, "bader_charge_e": 1.12, "gap_on_a_mesh_that_misses_the_band_edges_eV": 1.1}}, {"height_ang": 3.22, "segregation_energy_eV": {"r2SCAN": -0.027}, "r2SCAN": {"without_the_guest": {"stacking": "hexagonal", "neighbours_ang": "4 N at 2.165", "bader_charge_e": 1.54}, "neighbours_ang": "3 N at 2.246, 1 N at 2.256", "move_off_the_site_ang": 0.01, "bader_charge_e": 1.12, "gap_on_a_mesh_that_misses_the_band_edges_eV": 1.11}}, {"height_ang": -5.39, "segregation_energy_eV": {"r2SCAN": 0.0}, "r2SCAN": {"without_the_guest": {"stacking": "hexagonal", "neighbours_ang": "3 N at 2.163, 1 N at 2.168", "bader_charge_e": 1.55}, "neighbours_ang": "3 N at 2.244, 1 N at 2.251", "move_off_the_site_ang": 0.0, "bader_charge_e": 1.13, "gap_on_a_mesh_that_misses_the_band_edges_eV": 1.11}}, {"height_ang": 8.95, "segregation_energy_eV": {"r2SCAN": 0.0}, "r2SCAN": {"without_the_guest": {"stacking": "hexagonal", "neighbours_ang": "3 N at 2.163, 1 N at 2.168", "bader_charge_e": 1.55}, "neighbours_ang": "3 N at 2.244, 1 N at 2.253", "move_off_the_site_ang": 0.0, "bader_charge_e": 1.13, "gap_on_a_mesh_that_misses_the_band_edges_eV": 1.13}}, {"height_ang": -11.12, "role": "the reference", "stands_at_eV": 0.0, "r2SCAN": {"without_the_guest": {"stacking": "hexagonal", "neighbours_ang": "3 N at 2.163, 1 N at 2.168", "bader_charge_e": 1.55}, "neighbours_ang": "3 N at 2.244, 1 N at 2.253", "move_off_the_site_ang": 0.0, "bader_charge_e": 1.13, "gap_on_a_mesh_that_misses_the_band_edges_eV": 1.13}}], "change_in_the_fault's_energy_for_each_percent_of_those_sites_mJ_per_m2": {"about": "It's an estimate for dilute guests spread at random, with no segregation. One part sums the energies on the 4 atomic planes of In nearest the fault, and is uncertain by about 0.3, from the reference alone. The other is from the fault's own stress, as each per cent changes the lattice by +0.04%, taken as alike along all axes.", "r2SCAN": -0.8, "its_parts": {"from_the_sites": -1.3, "from_the_lattice": 0.4}}, "relaxation_volume_at_the_reference_from_the_cell's_pressure_r2SCAN_ang3": 3.7, "clean_fault_r2SCAN": {"energy_mJ_per_m2": 83.4, "expansion_along_the_normal_ang": 0.038, "volume_for_each_site_ang3": 15.62}, "perfect_crystal_r2SCAN": {"space_group": "P6_3mc (186)", "unstrained_cell_to_which_the_indices_refer": {"a_ang": 3.548, "b_ang": 3.548, "c_ang": 5.722, "alpha": 90.0, "beta": 90.0, "gamma": 120.0}, "bulk_modulus_at_fixed_shape_and_sites_GPa": 140, "unstrained_gap_eV": 0.08}, "structures_r2SCAN": {"about": "The atoms are those nearest the guest, in Å from it, with z along the fault's normal.", "cell_ang": [[10.643, -6.145, 0.0], [0.0, 12.289, 0.0], [-1.774, -1.024, 22.926]], "at_a_height_of_0.35_ang": ["Tl 0.000 0.000 0.000", "N -1.842 -1.063 -0.726", "N 0.000 2.127 -0.726", "N 1.842 -1.063 -0.726", "N 0.000 0.000 2.264", "In -1.781 -1.028 -2.890", "In 0.000 2.057 -2.890", "In 1.781 -1.028 -2.890", "In -1.786 1.030 2.894", "In 0.000 -2.062 2.894", "In 1.785 1.030 2.894", "In 1.786 3.086 0.009", "In 3.566 0.003 0.009", "In -1.780 -3.090 0.009", "In 1.780 -3.090 0.009", "In -3.566 0.003 0.009", "In -1.786 3.086 0.009"], "at_the_reference": ["Tl 0.000 0.000 0.000", "N 1.839 1.061 -0.726", "N 0.000 -2.123 -0.726", "N -1.839 1.062 -0.726", "N 0.000 0.000 2.253", "In 1.787 1.031 2.874", "In 0.000 -2.064 2.873", "In -1.787 1.031 2.874", "In -1.779 1.026 -2.885", "In 1.780 1.027 -2.885", "In 0.000 -2.055 -2.885", "N 0.000 -0.001 -3.561", "In 1.780 3.087 -0.002", "In 3.564 -0.003 -0.002", "In 1.784 -3.086 -0.002", "In -1.780 3.088 -0.002", "In -1.784 -3.086 -0.002", "In -3.565 -0.003 -0.001"]}, "run_times": ["r²SCAN relaxation of the perfect crystal, in the DFT code (4 atoms): 14 s on 8 vCPUs (AMD EPYC).", "r²SCAN relaxation of a fault, with single points of it and of the perfect crystal, in the DFT code (16 atoms): 78 s on 16 vCPUs (AMD EPYC).", "a search of a guest's sites and forms on the learned potential PET-MAD (192 atoms): 103 s on 16 vCPUs (AMD EPYC).", "r²SCAN runs of the wide cell without a guest, in the DFT code, 2 runs (192 atoms): 26 to 160 s each on 16 vCPUs (AMD EPYC, Intel Xeon).", "r²SCAN relaxation and single point of a guest at one site, in the DFT code, 6 runs (192 atoms): 255 to 688 s each on 16 vCPUs (AMD EPYC, Intel Xeon).", "HSE06 single points on r²SCAN's structures, in the DFT code (192 atoms): 72 s on one H100.", "PBEsol search for the perfect crystal's volume, in the DFT code (4 atoms): 5 s on 8 vCPUs (AMD EPYC).", "PBEsol single points on r²SCAN's structures, in the DFT code, 3 runs (192 atoms): 242 to 405 s each on 16 vCPUs (AMD EPYC, AMD EPYC 9755, Intel Xeon)."]}